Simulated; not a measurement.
{"subject": "Diffusion of Re along the Σ5 (310)[001] symmetric tilt boundary of Ir (fcc)", "series": ["Solutes and the host's own atoms diffusing along the Σ5 (310)[001] symmetric tilt boundary of Ir (fcc), in which the moving element changes", "Diffusion of Re along grain boundaries of Ir (fcc), in which the boundary changes", "Diffusion of Re along the Σ5 (310)[001] symmetric tilt boundary of metals, in which the host changes"], "method": "Plane-wave PAW r²SCAN, at a cutoff of 570 eV, with no spin–orbit coupling, zero-point energy, tunnelling or entropy. The periodic cell has 176 sites and one defect, 9.8 Å from its images. Its size is fixed, as are the atoms at its second boundary, 13.8 Å away. The perfect crystal's cell has 108 sites, and meshes that are about as dense. A learned potential proposed the defect's forms and the hops between them, some of several atoms at once, within about 4.5 Å of the boundary. An optimiser of ours then relaxed on r²SCAN's forces the forms that might be lowest, and the forms and saddles of the lowest routes, aiming at 0.03 eV/Å, on 4 k-points and with a Gaussian smearing of 0.25 eV. Those runs had no spin. It passed by those of the host's hops that the potential, corrected by the case's DFT results, put about 0.3 eV or more under their route's top. Hops in which atoms pass from site to site in a ring round the cell were left out. Each relaxed hop was traced from end to end, in steps that move no atom by more than about 1 Å, so a short one may have no points but its ends and its top. No frequencies were calculated. Each energy is a single point on 23 k-points, with a search for lower electronic states, extrapolated from a smearing of 0.15 eV. There the program solves a few k-points and interpolates to the rest, and the search's trials take a coarser mesh. The other methods are such single points on r²SCAN's deciding structures, on 23 k-points, scaled to their own volume of Ir: PBEsol (330 eV, lengths × 0.9959) and RPBE (330 eV, lengths × 1.011). Lengths, charges and moments are r²SCAN's. A route is a chain of hops that carries Re on without end, at least partly along the named direction, and its migration barrier is its highest point over that defect's lowest form. A guest and its vacancy or extra atom travel together, within about half the cell's width, so routes on which they part are left out. Each activation energy counts from the lowest state in its own cell, so where the boundary binds the mover it can have a higher one than the crystal and still carry more. An activation energy adds the cost of forming that defect from the lowest state of Re in the same cell, with the host's atoms taken from or given to the perfect crystal.", "known_errors": "In random cases without a gap, a second search, twice as hard and on another potential, changed the easiest direction's value by 0.03 eV on average (2% of the mean value), and by over 0.1 eV in 4 of 32, and the other direction's by 0.02 eV on average (1% of the mean value), and by over 0.1 eV in 3 of 32. In tests, mostly of metals' grain boundaries, a new search in a cell of about twice the area changed the easiest direction's value by 0.15 eV on average (8% of the mean value), and by over 0.1 eV in 7 of 12, and the other direction's by 0.13 eV on average (6% of the mean value), and by over 0.1 eV in 3 of 11. One ordered boundary or interface at 0 K isn't a real one, which is more disordered and has many routes.", "lab_check": "This sort missed its lab check, of activation energies in metals. Differences between guests in one metal were off by 0.41 eV, or 148% of their measured size. Differences between metals' self-diffusion were off by 0.50 eV, or 54% of their measured size. Most guests' measurements are of the triple product, which includes segregation, and were compared with the route's top over the guest in the perfect crystal. The median of three of our higher-energy boundaries stood for a polycrystal. Each was taken in its easiest direction, though a real polycrystal needs the harder ones too.", "clean_boundary": {"method": "r²SCAN", "crystal": "fcc", "sigma": 5, "disorientation_deg": 36.87, "energy_J_m2": 1.66, "excess_volume_A": 0.41, "work_of_separation_J_m2": 5.01, "roomiest_hole_radius_A": 2.13, "roomiest_hole_radius_in_the_bulk_A": 1.92, "repeat_in_coincidence_cells": 1, "found_by": "A search of 1,660 trials on interatomic potentials, ranked by the learned PET-MAD, varied the grains' slide, the boundary's number of atoms and its repeat, at the crystal's composition. r²SCAN relaxed the lowest candidates, and this is the lowest of those that ended soundly, or the simplest that ties with it."}, "doubts": ["Some of these results are doubtful; see the notes after them."], "in_the_perfect_crystal": [{"defect": "Re on a site", "searched": {"PET-MAD": {"starts": 5, "forms": 1}, "r²SCAN": {"forms": 1}}, "forms": [{"form": "A", "Re": {"neighbours_A": {"Ir": [2.7, 2.7, 2.7, 2.7, 2.7, 2.7, 2.7, 2.7, 2.7, 2.7, 2.7, 2.7]}, "next_atom_beyond_those_A": 3.85, "Voronoi_volume_A3": 13.9, "from_the_nearest_Ir_site_A": 0.0, "Bader_charge_e": 0.84}, "over_the_lowest_form_eV": {"r²SCAN": 0.0}}], "lowest_form_over_the_lowest_state_of_Re_here_eV": {"r²SCAN": 0.0, "PBEsol": 0.0, "RPBE": 0.0}}, {"defect": "Re in place of Ir, with one Ir vacancy", "searched": {"PET-MAD": {"starts": 20, "forms": 6, "paths": 12}, "r²SCAN": {"forms": 4, "paths": 1}}, "forms": [{"form": "A", "Re": {"neighbours_A": {"Ir": [2.68, 2.68, 2.68, 2.68, 2.7, 2.7, 2.71, 2.71, 2.71, 2.71, 2.71, 2.74]}, "next_atom_beyond_those_A": 3.83, "Voronoi_volume_A3": 14.0, "from_the_nearest_Ir_site_A": 0.03, "Bader_charge_e": 0.85}, "emptiest_Ir_site_before_it_was_emptied": {"neighbours_A": {"Ir": [2.72, 2.72, 2.72, 2.72, 2.72, 2.72, 2.72, 2.72, 2.72, 2.72, 2.72, 2.72]}, "next_atom_beyond_those_A": 3.84, "Voronoi_volume_A3": 14.2}, "nearest_atom_to_that_site_now_A": 2.68, "Re_to_that_A": 5.4, "over_the_lowest_form_eV": {"r²SCAN": 0.0}}, {"form": "B", "Re": {"neighbours_A": {"Ir": [2.69, 2.69, 2.7, 2.7, 2.7, 2.7, 2.7, 2.7, 2.7, 2.7, 2.7, 2.7]}, "next_atom_beyond_those_A": 3.84, "Voronoi_volume_A3": 13.9, "from_the_nearest_Ir_site_A": 0.0, "Bader_charge_e": 0.84}, "emptiest_Ir_site_before_it_was_emptied": {"neighbours_A": {"Ir": [2.72, 2.72, 2.72, 2.72, 2.72, 2.72, 2.72, 2.72, 2.72, 2.72, 2.72, 2.72]}, "next_atom_beyond_those_A": 3.84, "Voronoi_volume_A3": 14.2}, "nearest_atom_to_that_site_now_A": 2.67, "Re_to_that_A": 7.19, "over_the_lowest_form_eV": {"r²SCAN": 0.03}}, {"form": "C", "Re": {"neighbours_A": {"Ir": [2.68, 2.68, 2.68, 2.68, 2.7, 2.7, 2.7, 2.7, 2.72, 2.72, 2.72, 2.72]}, "next_atom_beyond_those_A": 3.84, "Voronoi_volume_A3": 13.9, "from_the_nearest_Ir_site_A": 0.03, "Bader_charge_e": 0.83}, "emptiest_Ir_site_before_it_was_emptied": {"neighbours_A": {"Ir": [2.72, 2.72, 2.72, 2.72, 2.72, 2.72, 2.72, 2.72, 2.72, 2.72, 2.72, 2.72]}, "next_atom_beyond_those_A": 3.84, "Voronoi_volume_A3": 14.2}, "nearest_atom_to_that_site_now_A": 2.68, "Re_to_that_A": 3.81, "over_the_lowest_form_eV": {"r²SCAN": 0.09}}, {"form": "D", "Re": {"neighbours_A": {"Ir": [2.66, 2.66, 2.66, 2.66, 2.68, 2.69, 2.69, 2.71, 2.71, 2.71, 2.72]}, "next_atom_beyond_those_A": 3.8, "Voronoi_volume_A3": 14.7, "from_the_nearest_Ir_site_A": 0.02, "Bader_charge_e": 0.84}, "emptiest_Ir_site_before_it_was_emptied": {"neighbours_A": {"Ir": [2.72, 2.72, 2.72, 2.72, 2.72, 2.72, 2.72, 2.72, 2.72, 2.72, 2.72, 2.72]}, "next_atom_beyond_those_A": 3.84, "Voronoi_volume_A3": 14.2}, "nearest_atom_to_that_site_now_A": 2.66, "Re_to_that_A": 2.7, "over_the_lowest_form_eV": {"r²SCAN": 0.2}}], "lowest_form_over_the_lowest_state_of_Re_here_eV": {"r²SCAN": 1.61, "PBEsol": 1.86, "RPBE": 1.53}, "main_hops": [{"hop": 1, "between_forms": ["D", "D"], "atoms_that_move_A": [["Re", 2.68]], "Re_at_the_top": {"neighbours_A": {"Ir": [2.46, 2.46, 2.46, 2.46, 2.92, 2.92, 2.94, 2.94]}, "next_atom_beyond_those_A": 3.59, "Voronoi_volume_A3": 17.6, "Bader_charge_e": 0.88, "moment_muB": 1.01}, "top_over_its_two_ends_eV": {"r²SCAN": [3.18, 3.18]}, "top_over_the_lowest_form_eV": {"r²SCAN": 3.38}}], "lowest_route_in_any_direction": {"hops_in_a_repeat": 4, "repeat_A": 2.72, "highest_hop": 1, "migration_barrier_eV": {"r²SCAN": 3.38, "PBEsol": 3.6, "RPBE": 3.25}}}, {"defect": "Re as an interstitial, or on a site beside an interstitial Ir atom", "not_calculated": "The learned potential put this defect's forms, and any routes that it found, over 1 eV above another's."}], "at_the_boundary": [{"defect": "Re on a site", "searched": {"PET-MAD": {"starts": 23, "forms": 7}, "r²SCAN": {"forms": 1}}, "forms": [{"form": "A", "Re": {"height_A": 3.48, "neighbours_A": {"Ir": [2.62, 2.62, 2.68, 2.68, 2.7, 2.7, 2.71, 2.71, 2.74, 2.74, 2.74, 2.75]}, "next_atom_beyond_those_A": 3.83, "Voronoi_volume_A3": 13.9, "from_the_nearest_Ir_site_A": 0.06, "Bader_charge_e": 0.88}, "over_the_lowest_form_eV": {"r²SCAN": 0.0}}], "lowest_form_over_the_lowest_state_of_Re_here_eV": {"r²SCAN": 0.0, "PBEsol": 0.0, "RPBE": 0.0}}, {"defect": "Re in place of Ir, with one Ir vacancy", "searched": {"PET-MAD": {"starts": 169, "forms": 181, "paths": 443}, "r²SCAN": {"forms": 33, "paths": 26, "further_tops_looked_at": 7}}, "forms": [{"form": "A", "Re": {"height_A": 3.49, "neighbours_A": {"Ir": [2.61, 2.62, 2.68, 2.68, 2.7, 2.71, 2.71, 2.73, 2.74, 2.74, 2.74, 2.77]}, "next_atom_beyond_those_A": 3.82, "Voronoi_volume_A3": 13.9, "from_the_nearest_Ir_site_A": 0.05, "Bader_charge_e": 0.86}, "emptiest_Ir_site_before_it_was_emptied": {"height_A": 4.19, "neighbours_A": {"Ir": [2.68, 2.7, 2.7, 2.7, 2.7, 2.7, 2.71, 2.72, 2.72, 2.73, 2.75, 2.75]}, "next_atom_beyond_those_A": 3.76, "Voronoi_volume_A3": 14.1}, "nearest_atom_to_that_site_now_A": 2.57, "Re_to_that_A": 4.73, "over_the_lowest_form_eV": {"r²SCAN": 0.0}}, {"form": "B", "Re": {"height_A": 3.47, "neighbours_A": {"Ir": [2.61, 2.61, 2.67, 2.67, 2.7, 2.7, 2.71, 2.71, 2.75, 2.75, 2.75, 2.75]}, "next_atom_beyond_those_A": 3.85, "Voronoi_volume_A3": 13.9, "from_the_nearest_Ir_site_A": 0.07, "Bader_charge_e": 0.9}, "emptiest_Ir_site_before_it_was_emptied": {"height_A": 1.09, "neighbours_A": {"Ir": [2.72, 2.72, 2.72, 2.74, 2.74, 2.74, 2.77, 2.77, 2.78, 2.78]}, "next_atom_beyond_those_A": 3.46, "Voronoi_volume_A3": 16.6}, "nearest_atom_to_that_site_now_A": 2.69, "Re_to_that_A": 5.42, "over_the_lowest_form_eV": {"r²SCAN": 0.0}}, {"form": "C", "Re": {"height_A": 2.29, "neighbours_A": {"Ir": [2.57, 2.61, 2.62, 2.66, 2.66, 2.68, 2.7, 2.71, 2.72, 2.76]}, "next_atom_beyond_those_A": 3.36, "Voronoi_volume_A3": 15.3, "from_the_nearest_Ir_site_A": 0.05, "Bader_charge_e": 0.85}, "emptiest_Ir_site_before_it_was_emptied": {"height_A": 1.81, "neighbours_A": {"Ir": [2.5, 2.64, 2.65, 2.65, 2.67, 2.68, 2.71, 2.71, 2.74, 2.74]}, "next_atom_beyond_those_A": 3.69, "Voronoi_volume_A3": 14.9}, "nearest_atom_to_that_site_now_A": 2.29, "Re_to_that_A": 2.75, "over_the_lowest_form_eV": {"r²SCAN": 0.49}}, {"form": "D", "Re": {"height_A": 0.37, "neighbours_A": {"Ir": [2.57, 2.6, 2.65, 2.66, 2.68, 2.77, 2.93, 2.94, 3.12]}, "next_atom_beyond_those_A": 3.26, "Voronoi_volume_A3": 17.7, "from_the_nearest_Ir_site_A": 1.02, "Bader_charge_e": 0.78}, "emptiest_Ir_site_before_it_was_emptied": {"height_A": 0.59, "neighbours_A": {"Ir": [2.5, 2.63, 2.63, 2.64, 2.66, 2.77, 2.77, 2.78, 2.78]}, "next_atom_beyond_those_A": 3.26, "Voronoi_volume_A3": 15.4}, "nearest_atom_to_that_site_now_A": 2.07, "Re_to_that_A": 2.07, "over_the_lowest_form_eV": {"r²SCAN": 1.41}}, {"form": "E", "Re": {"height_A": 0.63, "neighbours_A": {"Ir": [2.48, 2.56, 2.57, 2.59, 2.63, 2.7, 2.73, 2.77, 3.0]}, "next_atom_beyond_those_A": 3.24, "Voronoi_volume_A3": 15.0, "from_the_nearest_Ir_site_A": 0.08, "Bader_charge_e": 0.78}, "emptiest_Ir_site_before_it_was_emptied": {"height_A": 0.59, "neighbours_A": {"Ir": [2.5, 2.63, 2.63, 2.64, 2.66, 2.77, 2.77, 2.78, 2.78]}, "next_atom_beyond_those_A": 3.26, "Voronoi_volume_A3": 15.4}, "nearest_atom_to_that_site_now_A": 2.07, "Re_to_that_A": 5.0, "host_atoms_well_off_their_sites": 1, "over_the_lowest_form_eV": {"r²SCAN": 1.62}}, {"form": "F", "Re": {"height_A": 1.53, "neighbours_A": {"Ir": [2.45, 2.53, 2.59, 2.61, 2.67, 2.68, 2.7, 2.87]}, "next_atom_beyond_those_A": 3.5, "Voronoi_volume_A3": 16.9, "from_the_nearest_Ir_site_A": 1.52, "Bader_charge_e": 0.84}, "emptiest_Ir_site_before_it_was_emptied": {"height_A": 1.81, "neighbours_A": {"Ir": [2.5, 2.64, 2.65, 2.65, 2.67, 2.68, 2.71, 2.71, 2.74, 2.74]}, "next_atom_beyond_those_A": 3.69, "Voronoi_volume_A3": 14.9}, "nearest_atom_to_that_site_now_A": 1.57, "Re_to_that_A": 1.57, "over_the_lowest_form_eV": {"r²SCAN": 1.65}}], "lowest_form_over_the_lowest_state_of_Re_here_eV": {"r²SCAN": 1.43, "PBEsol": 1.69, "RPBE": 1.29}, "main_hops": [{"hop": 1, "between_forms": ["one that isn't listed", "one that isn't listed"], "atoms_that_move_A": [["Ir", 2.07]], "Ir_at_the_top": {"height_A": 0.55, "neighbours_A": {"Ir": [2.47, 2.53, 2.58, 2.69, 2.71, 2.89, 3.06]}, "next_atom_beyond_those_A": 3.33, "Voronoi_volume_A3": 19.1, "Bader_charge_e": 0.02}, "top_over_the_lowest_form_eV": {"r²SCAN": 1.73}}, {"hop": 2, "between_forms": ["one that isn't listed", "one that isn't listed"], "atoms_that_move_A": [["Ir", 1.94]], "Ir_at_the_top": {"height_A": 0.54, "neighbours_A": {"Re": [2.44], "Ir": [2.57, 2.59, 2.69, 2.71, 2.83]}, "next_atom_beyond_those_A": 3.15, "Voronoi_volume_A3": 19.1, "Bader_charge_e": -0.09}, "top_over_the_lowest_form_eV": {"r²SCAN": 1.76}}, {"hop": 3, "between_forms": ["one that isn't listed", "one that isn't listed"], "atoms_that_move_A": [["Ir", 1.59]], "Ir_at_the_top": {"height_A": 1.76, "neighbours_A": {"Ir": [2.46, 2.53, 2.7, 2.75, 2.76, 2.87], "Re": [2.56]}, "next_atom_beyond_those_A": 3.18, "Voronoi_volume_A3": 17.3, "Bader_charge_e": -0.01}, "top_over_the_lowest_form_eV": {"r²SCAN": 1.77}}, {"hop": 4, "between_forms": ["C", "F"], "atoms_that_move_A": [["Re", 1.52]], "Re_at_the_top": {"height_A": 1.71, "neighbours_A": {"Ir": [2.43, 2.54, 2.55, 2.66, 2.71, 2.75, 2.8]}, "next_atom_beyond_those_A": 3.11, "Voronoi_volume_A3": 17.0, "Bader_charge_e": 0.84}, "top_over_its_two_ends_eV": {"r²SCAN": [1.3, 0.15]}, "top_over_the_lowest_form_eV": {"r²SCAN": 1.79}}, {"hop": 5, "between_forms": ["one that isn't listed", "one that isn't listed"], "atoms_that_move_A": [["Re", 2.47], ["Ir", 0.92], ["Ir", 0.91]], "Re_at_the_top": {"height_A": 1.24, "neighbours_A": {"Ir": [2.45, 2.55, 2.57, 2.57, 2.58, 2.58]}, "next_atom_beyond_those_A": 3.25, "Voronoi_volume_A3": 16.8, "Bader_charge_e": 0.86}, "top_over_the_lowest_form_eV": {"r²SCAN": 2.16}}, {"hop": 6, "between_forms": ["one that isn't listed", "one that isn't listed"], "atoms_that_move_A": [["Ir", 2.73]], "Ir_at_the_top": {"height_A": 1.38, "neighbours_A": {"Ir": [2.39, 2.51, 2.54, 2.68, 2.77, 2.81, 2.84]}, "next_atom_beyond_those_A": 3.23, "Voronoi_volume_A3": 18.1, "Bader_charge_e": 0.02}, "top_over_the_lowest_form_eV": {"r²SCAN": 2.17}}, {"hop": 7, "between_forms": ["one that isn't listed", "one that isn't listed"], "atoms_that_move_A": [["Re", 2.71]], "Re_at_the_top": {"height_A": 1.33, "neighbours_A": {"Ir": [2.38, 2.5, 2.52, 2.65, 2.69, 2.71, 2.79]}, "next_atom_beyond_those_A": 3.31, "Voronoi_volume_A3": 17.7, "Bader_charge_e": 0.81}, "top_over_the_lowest_form_eV": {"r²SCAN": 2.18}}, {"hop": 8, "between_forms": ["D", "E"], "atoms_that_move_A": [["Re", 2.02], ["Ir", 2.01]], "Re_at_the_top": {"height_A": 0.58, "neighbours_A": {"Ir": [2.46, 2.53, 2.54, 2.54, 2.68, 2.75, 2.76]}, "next_atom_beyond_those_A": 3.08, "Voronoi_volume_A3": 15.8, "Bader_charge_e": 0.8}, "top_over_its_two_ends_eV": {"r²SCAN": [0.81, 0.6]}, "top_over_the_lowest_form_eV": {"r²SCAN": 2.22}}], "lowest_route_along_[001]": {"hops_in_a_repeat": 20, "repeat_A": {"[001]": 3.85, "[1-30]": 0.0}, "highest_hop": 4, "migration_barrier_eV": {"r²SCAN": 1.79, "PBEsol": 1.69, "RPBE": 1.72}}, "lowest_route_along_[1-30]": {"hops_in_a_repeat": 19, "repeat_A": {"[001]": 0.0, "[1-30]": 6.08}, "highest_hop": 8, "migration_barrier_eV": {"r²SCAN": 2.22, "PBEsol": 2.19, "RPBE": 2.06}}}, {"defect": "Re as an interstitial, or on a site beside an interstitial Ir atom", "searched": {"PET-MAD": {"starts": 143, "forms": 91, "paths": 1490}, "r²SCAN": {"forms": 19, "paths": 17, "further_tops_looked_at": 15}}, "forms": [{"form": "A", "Re": {"height_A": 1.77, "neighbours_A": {"Ir": [2.56, 2.57, 2.67, 2.67, 2.67, 2.67, 2.68, 2.68, 2.68, 2.73, 2.81, 2.81]}, "next_atom_beyond_those_A": 3.8, "Voronoi_volume_A3": 13.6, "from_the_nearest_Ir_site_A": 0.05, "Bader_charge_e": 0.87}, "Ir_atom_farthest_off_a_site": {"height_A": 1.22, "neighbours_A": {"Ir": [2.48, 2.54, 2.56, 2.57, 2.63, 2.67, 2.81, 2.84, 2.91, 3.19]}, "next_atom_beyond_those_A": 3.52, "Voronoi_volume_A3": 15.3, "from_the_nearest_Ir_site_A": 1.47}, "Re_to_that_A": 4.3, "host_atoms_well_off_their_sites": 4, "over_the_lowest_form_eV": {"r²SCAN": 0.0}}, {"form": "B", "Re": {"height_A": 3.54, "neighbours_A": {"Ir": [2.59, 2.59, 2.68, 2.69, 2.7, 2.72, 2.72, 2.72, 2.73, 2.73, 2.73, 2.75]}, "next_atom_beyond_those_A": 3.77, "Voronoi_volume_A3": 13.8, "from_the_nearest_Ir_site_A": 0.03, "Bader_charge_e": 0.87}, "Ir_atom_farthest_off_a_site": {"height_A": 1.21, "neighbours_A": {"Ir": [2.48, 2.54, 2.56, 2.57, 2.62, 2.66, 2.81, 2.83, 2.9, 3.18]}, "next_atom_beyond_those_A": 3.52, "Voronoi_volume_A3": 15.3, "from_the_nearest_Ir_site_A": 1.5}, "Re_to_that_A": 6.24, "host_atoms_well_off_their_sites": 4, "over_the_lowest_form_eV": {"r²SCAN": 0.02}}, {"form": "C", "Re": {"height_A": 0.35, "neighbours_A": {"Ir": [2.33, 2.53, 2.53, 2.54, 2.54, 2.59, 2.62]}, "next_atom_beyond_those_A": 2.92, "Voronoi_volume_A3": 14.0, "from_the_nearest_Ir_site_A": 1.83, "Bader_charge_e": 0.83}, "host_atoms_well_off_their_sites": 1, "over_the_lowest_form_eV": {"r²SCAN": 0.34}}, {"form": "D", "Re": {"height_A": 0.02, "neighbours_A": {"Ir": [2.49, 2.53, 2.57, 2.66, 2.67, 2.7, 2.7, 2.74, 2.82, 2.91]}, "next_atom_beyond_those_A": 3.36, "Voronoi_volume_A3": 14.9, "from_the_nearest_Ir_site_A": 1.26, "Bader_charge_e": 0.84}, "Ir_atom_farthest_off_a_site": {"height_A": 1.21, "neighbours_A": {"Ir": [2.49, 2.54, 2.61, 2.66, 2.66, 2.83, 2.84, 2.93, 3.15], "Re": [2.49]}, "next_atom_beyond_those_A": 3.57, "Voronoi_volume_A3": 15.3, "from_the_nearest_Ir_site_A": 1.52}, "Re_to_that_A": 2.49, "host_atoms_well_off_their_sites": 3, "over_the_lowest_form_eV": {"r²SCAN": 0.4}}, {"form": "E", "Re": {"height_A": 1.25, "neighbours_A": {"Ir": [2.49, 2.5, 2.52, 2.55, 2.62, 2.67, 2.73, 2.78, 2.87]}, "next_atom_beyond_those_A": 3.21, "Voronoi_volume_A3": 14.9, "from_the_nearest_Ir_site_A": 1.46, "Bader_charge_e": 0.82}, "host_atoms_well_off_their_sites": 3, "over_the_lowest_form_eV": {"r²SCAN": 0.58}}, {"form": "F", "Re": {"height_A": 1.19, "neighbours_A": {"Ir": [2.58, 2.64, 2.65, 2.67, 2.67, 2.68, 2.69, 2.69, 2.74, 2.79]}, "next_atom_beyond_those_A": 3.61, "Voronoi_volume_A3": 15.4, "from_the_nearest_Ir_site_A": 0.11, "Bader_charge_e": 0.81}, "Ir_atom_farthest_off_a_site": {"height_A": 0.26, "neighbours_A": {"Ir": [2.42, 2.53, 2.54, 2.57, 2.58, 2.63, 2.68, 2.85, 2.87, 2.89]}, "next_atom_beyond_those_A": 3.44, "Voronoi_volume_A3": 14.2, "from_the_nearest_Ir_site_A": 1.68}, "Re_to_that_A": 4.26, "host_atoms_well_off_their_sites": 3, "over_the_lowest_form_eV": {"r²SCAN": 0.65}}, {"form": "G", "Re": {"height_A": 1.12, "neighbours_A": {"Ir": [2.67, 2.68, 2.69, 2.7, 2.7, 2.71, 2.72, 2.75, 2.77, 2.77, 2.84]}, "next_atom_beyond_those_A": 3.64, "Voronoi_volume_A3": 15.2, "from_the_nearest_Ir_site_A": 0.03, "Bader_charge_e": 0.77}, "Ir_atom_farthest_off_a_site": {"height_A": 1.21, "neighbours_A": {"Ir": [2.47, 2.55, 2.55, 2.57, 2.64, 2.67, 2.79, 2.92, 3.16], "Re": [2.84]}, "next_atom_beyond_those_A": 3.5, "Voronoi_volume_A3": 15.3, "from_the_nearest_Ir_site_A": 1.49}, "Re_to_that_A": 2.84, "host_atoms_well_off_their_sites": 4, "over_the_lowest_form_eV": {"r²SCAN": 0.69}}, {"form": "H", "Re": {"height_A": 1.19, "neighbours_A": {"Ir": [2.65, 2.65, 2.66, 2.67, 2.68, 2.68, 2.69, 2.72, 2.79, 2.89]}, "next_atom_beyond_those_A": 3.56, "Voronoi_volume_A3": 15.9, "from_the_nearest_Ir_site_A": 0.12, "Bader_charge_e": 0.81}, "Ir_atom_farthest_off_a_site": {"height_A": 0.22, "neighbours_A": {"Ir": [2.37, 2.55, 2.55, 2.57, 2.58, 2.61, 2.61, 2.79, 2.83, 3.01]}, "next_atom_beyond_those_A": 3.52, "Voronoi_volume_A3": 14.0, "from_the_nearest_Ir_site_A": 1.55}, "Re_to_that_A": 4.56, "host_atoms_well_off_their_sites": 2, "over_the_lowest_form_eV": {"r²SCAN": 0.73}}], "lowest_form_over_the_lowest_state_of_Re_here_eV": {"r²SCAN": 1.73, "PBEsol": 1.78, "RPBE": 1.57}, "main_hops": [{"hop": 1, "between_forms": ["D", "F"], "atoms_that_move_A": [["Re", 1.37], ["Ir", 1.31], ["Ir", 1.29], ["Ir", 0.83]], "Re_at_the_top": {"height_A": 0.77, "neighbours_A": {"Ir": [2.54, 2.63, 2.63, 2.65, 2.75, 2.76, 2.81, 2.85, 2.99]}, "next_atom_beyond_those_A": 3.24, "Voronoi_volume_A3": 16.2, "Bader_charge_e": 0.82}, "top_over_its_two_ends_eV": {"r²SCAN": [0.46, 0.2]}, "top_over_the_lowest_form_eV": {"r²SCAN": 0.86}}, {"hop": 2, "between_forms": ["E", "C"], "atoms_that_move_A": [["Ir", 1.41], ["Ir", 1.37], ["Re", 1.17]], "Re_at_the_top": {"height_A": 0.94, "neighbours_A": {"Ir": [2.49, 2.49, 2.51, 2.53, 2.54, 2.55, 2.69, 2.71, 2.83, 2.99]}, "next_atom_beyond_those_A": 3.52, "Voronoi_volume_A3": 13.8, "Bader_charge_e": 0.82}, "top_over_its_two_ends_eV": {"r²SCAN": [0.38, 0.62]}, "top_over_the_lowest_form_eV": {"r²SCAN": 0.96}}, {"hop": 3, "between_forms": ["G", "one that isn't listed"], "atoms_that_move_A": [["Ir", 1.4], ["Ir", 1.34], ["Ir", 1.21], ["Re", 0.88]], "Re_at_the_top": {"height_A": 1.21, "neighbours_A": {"Ir": [2.53, 2.63, 2.64, 2.66, 2.68, 2.68, 2.69, 2.7, 2.78, 2.81, 2.86]}, "next_atom_beyond_those_A": 3.69, "Voronoi_volume_A3": 14.6, "Bader_charge_e": 0.81}, "top_over_the_lowest_form_eV": {"r²SCAN": 1.05}}, {"hop": 4, "between_forms": ["H", "G"], "atoms_that_move_A": [["Ir", 1.34], ["Ir", 1.26]], "Ir_at_the_top": {"height_A": 0.49, "neighbours_A": {"Ir": [2.57, 2.61, 2.67, 2.71, 2.74, 2.8, 2.99, 3.04, 3.06, 3.11, 3.12, 3.15, 3.16]}, "next_atom_beyond_those_A": 3.55, "Voronoi_volume_A3": 16.5, "Bader_charge_e": 0.05}, "top_over_its_two_ends_eV": {"r²SCAN": [0.4, 0.44]}, "top_over_the_lowest_form_eV": {"r²SCAN": 1.13}}], "lowest_route_along_[001]": {"hops_in_a_repeat": 6, "repeat_A": {"[001]": 3.84, "[1-30]": 0.0}, "highest_hop": 2, "migration_barrier_eV": {"r²SCAN": 0.96, "PBEsol": 0.96, "RPBE": 0.88}}, "lowest_route_along_[1-30]": {"hops_in_a_repeat": 12, "repeat_A": {"[001]": 0.0, "[1-30]": 6.08}, "highest_hop": 4, "migration_barrier_eV": {"r²SCAN": 1.13, "PBEsol": 1.05, "RPBE": 1.02}}}], "result": {"in the perfect crystal": {"carried_in_r²SCAN_by": "Re in place of Ir, with one Ir vacancy", "activation_energy_eV": {"r²SCAN": 4.99, "PBEsol": 5.46, "RPBE": 4.78}}, "along [001]": {"carried_in_r²SCAN_by": "Re as an interstitial, or on a site beside an interstitial Ir atom", "activation_energy_eV": {"r²SCAN": 2.69, "PBEsol": 2.75, "RPBE": 2.45}}, "along [1-30]": {"carried_in_r²SCAN_by": "Re as an interstitial, or on a site beside an interstitial Ir atom", "activation_energy_eV": {"r²SCAN": 2.86, "PBEsol": 2.84, "RPBE": 2.59}}, "segregation_energy_eV_negative_if_bound": {"r²SCAN": -0.26, "PBEsol": -0.25, "RPBE": -0.24}, "easiest_top_over_the_lowest_state_in_the_perfect_crystal_eV": {"r²SCAN": 2.43, "PBEsol": 2.49, "RPBE": 2.21}, "easiest_direction_less_the_perfect_crystal_eV": {"r²SCAN": -2.3, "PBEsol": -2.71, "RPBE": -2.33}, "agreement": "The methods agree on the sign. In r²SCAN, PBEsol and RPBE the activation energy is lower along the boundary. They span 0.41 eV, or 15% of the largest.", "with_the_segregation_energy_counted": {"about": "That difference plus the segregation energy is the change in the activation energy of the flux of Re, while it's dilute and in equilibrium with the perfect crystal. A strongly bound one soon fills its sites, and then gains less.", "easiest_direction_less_the_perfect_crystal_eV": {"r²SCAN": -2.56, "PBEsol": -2.96, "RPBE": -2.56}, "agreement": "The methods agree on the sign. In r²SCAN, PBEsol and RPBE that flux has a lower activation energy along the boundary. They span 0.40 eV, or 14% of the largest."}, "log10_rates": {"about": "The common logarithm of (kT/h) exp(−E/kT), per second, with that activation energy as E. The prefactor is assumed, and entropies and correlation are left out, so it may be off by a few powers of ten.", "at_100_C": {"easiest direction": {"r²SCAN": -23.4, "PBEsol": -24.3, "RPBE": -20.2, "spread": 4.1}, "perfect crystal": {"r²SCAN": -54.5, "PBEsol": -60.9, "RPBE": -51.7, "spread": 9.2}}, "at_400_C": {"easiest direction": {"r²SCAN": -7.0, "PBEsol": -7.4, "RPBE": -5.2, "spread": 2.2}, "perfect crystal": {"r²SCAN": -24.2, "PBEsol": -27.7, "RPBE": -22.6, "spread": 5.1}}}}, "structures": {"of": "Re as an interstitial, or on a site beside an interstitial Ir atom, at the boundary, relaxed in r²SCAN", "cell_A": [[7.69, 6.0794, 0.0], [-7.69, 6.0794, 0.0], [0.0, 0.0, 27.5599]], "boundary_at_z_A": 13.78, "symbols": "Ir Ir Ir Ir Ir Ir Ir Ir Ir Ir Ir Ir Ir Ir Ir Ir Ir Ir Ir Ir Ir Ir Ir Ir Ir Ir Ir Ir Ir Ir Ir Ir Ir Ir Ir Ir Ir Ir Ir Ir Ir Ir Ir Ir Ir Ir Ir Ir Ir Ir Ir Ir Ir Ir Ir Ir Ir Ir Ir Ir Ir Ir Ir Ir Ir Ir Ir Ir Ir Ir Ir Ir Ir Ir Ir Ir Ir Ir Ir Ir Ir Ir Ir Ir Ir Ir Ir Ir Ir Ir Ir Ir Ir Ir Ir Ir Ir Ir Ir Ir Ir Ir Ir Ir Ir Ir Ir Ir Ir Ir Ir Ir Ir Ir Ir Ir Ir Ir Ir Ir Ir Ir Ir Ir Ir Ir Ir Ir Ir Ir Ir Ir Ir Ir Ir Ir Ir Ir Ir Ir Ir Ir Ir Ir Ir Ir Ir Ir Ir Ir Ir Ir Ir Ir Ir Ir Ir Ir Ir Ir Ir Ir Ir Ir Ir Ir Ir Ir Ir Ir Ir Ir Ir Ir Ir Ir Re", "lowest_form_A": [[-0.96, 8.61, 0.59], [-2.88, 6.67, 1.09], [-0.96, 10.94, 1.81], [-0.96, 7.9, 25.75], [-2.88, 9.71, 26.47], [-0.96, 11.64, 26.97], [2.88, 2.53, 0.59], [0.96, 0.59, 1.09], [2.88, 4.87, 1.81], [2.88, 1.83, 25.75], [0.96, 3.63, 26.47], [2.88, 5.57, 26.97], [2.88, 8.61, 0.59], [0.96, 6.67, 1.09], [2.88, 10.94, 1.81], [2.88, 7.9, 25.75], [0.96, 9.71, 26.47], [2.88, 11.64, 26.97], [6.73, 8.61, 0.59], [4.81, 6.67, 1.09], [6.73, 10.94, 1.81], [6.73, 7.9, 25.75], [4.81, 9.71, 26.47], [6.73, 11.64, 26.97], [-2.88, 9.1, 2.3], [-0.96, 7.3, 2.9], [-2.88, 11.53, 3.53], [-0.96, 9.71, 4.16], [-2.89, 7.9, 4.74], [-0.96, 12.15, 5.34], [-2.88, 10.33, 5.95], [-0.97, 8.49, 6.56], [-2.9, 6.69, 7.16], [-0.95, 10.93, 7.78], [-2.88, 9.1, 8.37], [-0.98, 7.28, 8.97], [-2.87, 11.53, 9.54], [-0.96, 9.7, 10.19], [-2.91, 7.85, 10.83], [-0.98, 6.12, 11.32], [-2.84, 10.26, 11.92], [-0.96, 8.47, 12.65], [-2.78, 6.45, 13.18], [-2.82, 9.67, 14.37], [-0.93, 11.56, 14.93], [-2.86, 7.3, 15.57], [-0.95, 9.12, 16.13], [-2.87, 10.95, 16.74], [-0.96, 6.69, 17.35], [-2.86, 8.51, 18.0], [-0.96, 10.33, 18.56], [-2.86, 6.08, 19.19], [-0.96, 7.9, 19.79], [-2.89, 9.74, 20.4], [-0.96, 11.53, 20.97], [-2.89, 7.3, 21.6], [-0.96, 9.11, 22.22], [-2.88, 10.94, 22.82], [-0.96, 6.68, 23.4], [-2.88, 8.49, 24.03], [-0.96, 10.34, 24.65], [-2.88, 12.14, 25.25], [0.96, 3.02, 2.31], [2.88, 1.22, 2.9], [0.96, 5.45, 3.53], [2.88, 3.63, 4.18], [0.96, 1.82, 4.74], [2.89, 6.07, 5.34], [0.96, 4.25, 5.96], [2.87, 2.4, 6.58], [0.96, 0.6, 7.17], [2.88, 4.85, 7.75], [0.96, 3.04, 8.42], [2.86, 1.21, 9.04], [0.96, 5.45, 9.53], [2.91, 3.65, 10.12], [0.95, 1.91, 10.99], [2.9, -0.01, 11.43], [2.27, 3.97, 12.56], [2.91, 1.83, 13.84], [0.96, 0.27, 13.16], [0.96, 3.58, 14.63], [2.88, 5.47, 14.87], [6.7, 7.91, 13.84], [2.94, 3.06, 16.19], [0.96, 4.88, 16.81], [2.87, 0.62, 17.35], [0.96, 2.42, 17.98], [2.89, 4.25, 18.58], [0.96, 0.0, 19.16], [2.88, 1.82, 19.77], [0.96, 3.66, 20.41], [2.88, 5.46, 21.0], [0.96, 1.21, 21.6], [2.88, 3.04, 22.22], [0.96, 4.87, 22.82], [2.88, 0.6, 23.38], [0.96, 2.41, 24.02], [2.89, 4.26, 24.66], [0.96, 6.06, 25.25], [0.96, 9.1, 2.3], [2.88, 7.3, 2.9], [0.96, 11.53, 3.52], [2.88, 9.71, 4.16], [0.96, 7.9, 4.74], [2.88, 12.15, 5.34], [0.96, 10.33, 5.95], [2.89, 8.5, 6.56], [0.96, 6.7, 7.16], [2.87, 10.93, 7.78], [0.96, 9.12, 8.38], [2.89, 7.28, 8.97], [0.96, 11.58, 9.61], [2.88, 9.7, 10.19], [0.96, 7.82, 10.8], [2.89, 6.12, 11.32], [0.96, 10.22, 11.91], [2.88, 8.47, 12.65], [0.96, 6.42, 13.12], [0.96, 9.63, 14.36], [2.84, 11.56, 14.93], [0.96, 7.28, 15.55], [2.87, 9.12, 16.13], [0.96, 10.93, 16.73], [2.88, 6.69, 17.35], [0.96, 8.49, 17.97], [2.88, 10.33, 18.56], [0.96, 6.08, 19.2], [2.88, 7.9, 19.79], [0.96, 9.74, 20.4], [2.88, 11.53, 20.97], [0.96, 7.31, 21.62], [2.88, 9.11, 22.22], [0.96, 10.94, 22.81], [2.88, 6.68, 23.4], [0.96, 8.5, 24.04], [2.88, 10.34, 24.65], [0.96, 12.14, 25.25], [4.81, 9.1, 2.3], [6.73, 7.3, 2.9], [4.8, 11.53, 3.53], [6.72, 9.71, 4.18], [4.81, 7.9, 4.74], [6.72, 12.15, 5.34], [4.8, 10.33, 5.95], [6.74, 8.48, 6.58], [4.82, 6.69, 7.16], [6.72, 10.93, 7.75], [4.79, 9.1, 8.37], [6.74, 7.29, 9.04], [4.79, 11.54, 9.54], [6.7, 9.73, 10.12], [4.82, 7.85, 10.84], [6.71, 6.06, 11.43], [4.75, 10.26, 11.91], [-0.36, 3.97, 12.56], [4.7, 6.45, 13.18], [4.73, 9.67, 14.37], [6.73, 11.55, 14.87], [4.77, 7.3, 15.57], [6.66, 9.14, 16.19], [4.78, 10.95, 16.74], [6.73, 6.7, 17.35], [4.78, 8.51, 18.0], [6.72, 10.33, 18.58], [4.78, 6.08, 19.19], [6.73, 7.9, 19.77], [4.81, 9.74, 20.4], [6.73, 11.54, 21.0], [4.81, 7.3, 21.6], [6.73, 9.11, 22.22], [4.81, 10.94, 22.82], [6.73, 6.68, 23.38], [4.81, 8.49, 24.03], [6.73, 10.34, 24.66], [4.8, 12.14, 25.25], [0.96, 1.18, 15.55]], "top_of_the_easiest_route_A": [[-0.96, 8.61, 0.59], [-2.88, 6.67, 1.09], [-0.96, 10.94, 1.81], [-0.96, 7.9, 25.75], [-2.88, 9.71, 26.47], [-0.96, 11.64, 26.97], [2.88, 2.53, 0.59], [0.96, 0.59, 1.09], [2.88, 4.87, 1.81], [2.88, 1.83, 25.75], [0.96, 3.63, 26.47], [2.88, 5.57, 26.97], [2.88, 8.61, 0.59], [0.96, 6.67, 1.09], [2.88, 10.94, 1.81], [2.88, 7.9, 25.75], [0.96, 9.71, 26.47], [2.88, 11.64, 26.97], [6.73, 8.61, 0.59], [4.81, 6.67, 1.09], [6.73, 10.94, 1.81], [6.73, 7.9, 25.75], [4.81, 9.71, 26.47], [6.73, 11.64, 26.97], [-2.89, 9.09, 2.31], [-0.97, 7.3, 2.9], [-2.89, 11.52, 3.53], [-0.97, 9.7, 4.17], [-2.89, 7.89, 4.74], [-0.97, 12.13, 5.34], [-2.89, 10.31, 5.96], [-0.98, 8.47, 6.58], [-2.9, 6.67, 7.16], [-0.97, 10.91, 7.74], [-2.92, 9.09, 8.42], [-0.99, 7.25, 9.01], [-2.9, 11.48, 9.58], [-0.92, 9.69, 10.07], [-2.93, 7.84, 10.87], [-0.98, 6.06, 11.43], [-0.9, 8.19, 13.34], [-2.85, 6.34, 13.19], [-2.83, 9.72, 14.53], [-0.94, 11.61, 14.95], [-2.87, 7.32, 15.57], [-0.88, 9.17, 16.15], [-2.87, 10.99, 16.79], [-0.95, 6.74, 17.33], [-2.86, 8.55, 17.98], [-0.94, 10.36, 18.57], [-2.87, 6.11, 19.15], [-0.95, 7.92, 19.77], [-2.87, 9.76, 20.4], [-0.95, 11.56, 20.98], [-2.88, 7.31, 21.6], [-0.96, 9.13, 22.22], [-2.88, 10.96, 22.82], [-0.96, 6.69, 23.38], [-2.88, 8.5, 24.03], [-0.96, 10.35, 24.66], [-2.88, 12.14, 25.26], [0.96, 3.01, 2.31], [2.88, 1.22, 2.9], [0.95, 5.44, 3.53], [2.88, 3.62, 4.18], [0.96, 1.8, 4.74], [2.87, 6.05, 5.34], [0.94, 4.23, 5.96], [2.88, 2.38, 6.59], [0.96, 0.59, 7.16], [2.87, 4.83, 7.76], [0.95, 3.01, 8.41], [2.88, 1.19, 9.05], [0.94, 5.44, 9.55], [2.86, 3.62, 10.22], [0.95, 1.74, 10.84], [2.85, -0.06, 11.45], [0.73, 4.14, 11.9], [2.89, 1.85, 13.78], [0.86, 0.35, 13.19], [0.89, 3.62, 14.37], [2.9, 5.57, 14.95], [0.96, 1.26, 15.57], [2.87, 3.1, 16.18], [0.96, 4.9, 16.75], [2.9, 0.65, 17.35], [0.97, 2.47, 17.99], [2.89, 4.28, 18.58], [0.97, 0.03, 19.16], [2.89, 1.84, 19.78], [0.97, 3.68, 20.4], [2.89, 5.48, 21.0], [0.97, 1.23, 21.6], [2.89, 3.05, 22.22], [0.97, 4.88, 22.82], [2.89, 0.61, 23.38], [0.96, 2.42, 24.03], [2.89, 4.27, 24.66], [0.96, 6.06, 25.25], [0.96, 9.09, 2.3], [2.88, 7.29, 2.91], [0.96, 11.52, 3.53], [2.88, 9.7, 4.16], [0.95, 7.89, 4.73], [2.88, 12.14, 5.34], [0.96, 10.32, 5.95], [2.88, 8.47, 6.53], [0.93, 6.67, 7.15], [2.88, 10.9, 7.77], [0.98, 9.07, 8.35], [2.86, 7.27, 8.93], [0.96, 11.51, 9.56], [2.86, 9.68, 10.2], [0.9, 7.84, 10.86], [2.86, 6.18, 11.3], [0.9, 10.22, 11.95], [2.86, 8.47, 12.68], [1.05, 6.4, 13.17], [1.05, 9.72, 14.4], [2.91, 11.54, 14.92], [0.98, 7.33, 15.56], [2.92, 9.14, 16.14], [0.99, 10.98, 16.74], [2.9, 6.74, 17.38], [0.99, 8.54, 17.99], [2.9, 10.36, 18.56], [0.98, 6.1, 19.18], [2.9, 7.93, 19.8], [0.97, 9.76, 20.41], [2.89, 11.56, 20.97], [0.96, 7.32, 21.6], [2.89, 9.13, 22.22], [0.97, 10.96, 22.82], [2.89, 6.69, 23.39], [0.96, 8.5, 24.03], [2.89, 10.35, 24.65], [0.97, 12.14, 25.25], [4.81, 9.09, 2.31], [6.73, 7.3, 2.9], [4.8, 11.52, 3.52], [6.72, 9.7, 4.17], [4.8, 7.88, 4.74], [6.72, 12.13, 5.34], [4.8, 10.31, 5.95], [6.73, 8.47, 6.58], [4.8, 6.67, 7.17], [6.7, 10.9, 7.77], [4.76, 9.08, 8.36], [6.72, 7.25, 8.99], [4.78, 11.52, 9.59], [6.67, 9.67, 10.13], [4.8, 7.81, 10.82], [6.73, 6.04, 11.38], [4.78, 10.21, 11.91], [6.7, 8.43, 12.68], [4.77, 6.4, 13.16], [4.82, 9.65, 14.36], [6.73, 11.59, 14.93], [4.81, 7.32, 15.58], [6.71, 9.17, 16.14], [4.82, 10.96, 16.73], [6.74, 6.74, 17.35], [4.82, 8.54, 17.99], [6.73, 10.36, 18.56], [4.81, 6.11, 19.2], [6.74, 7.92, 19.78], [4.82, 9.76, 20.4], [6.74, 11.56, 20.97], [4.82, 7.32, 21.62], [6.74, 9.13, 22.22], [4.81, 10.96, 22.82], [6.74, 6.69, 23.39], [4.81, 8.5, 24.04], [6.73, 10.35, 24.66], [4.81, 12.14, 25.25], [-2.28, 10.06, 12.12], [-4.65, 10.28, 12.84]]}, "notes_on_the_results": {"doubts": ["For Re in place of Ir, with one Ir vacancy, in the perfect crystal: the final single point at its highest point in any direction is magnetic, which lowers it by 0.19 eV in r²SCAN and 0.07 eV in RPBE, and it wasn't relaxed in that state."]}, "run_times": ["search for forms and paths on the learned potential PET-MAD, 33 runs (107 to 177 atoms): 2 to 4,530 s each on 8 vCPUs (AMD EPYC, AMD EPYC 9755, Intel Xeon).", "search for forms and paths on the learned potential PET-MAD, 4 runs (175 to 177 atoms): 45 to 8,444 s each on 16 vCPUs (AMD EPYC, AMD EPYC 9755, Intel Xeon).", "r²SCAN relaxations of forms, paths and saddles in the DFT code, 90 runs (175 to 177 atoms): 276 to 5,275 s each on 16 vCPUs (AMD EPYC, AMD EPYC 9755, Intel Xeon, Intel Xeon 6975P-C, Intel Xeon Platinum 8488C).", "r²SCAN single point, with a search for lower electronic states, in the DFT code, 27 runs (175 to 177 atoms): 63 to 88 s each on one H100.", "PBEsol stresses of the perfect crystal, for its lattice, in the DFT code (1 atoms): 5 s on 16 vCPUs (AMD EPYC).", "PBEsol single point, with a search for lower electronic states, in the DFT code (176 atoms): 1,548 s on 16 vCPUs (Intel Xeon).", "RPBE stresses of the perfect crystal, for its lattice, in the DFT code (1 atoms): 5 s on 16 vCPUs (AMD EPYC).", "RPBE single point, with a search for lower electronic states, in the DFT code (176 atoms): 943 s on 16 vCPUs (AMD EPYC).", "r²SCAN relaxations of forms, paths and saddles in the DFT code, 46 runs (175 to 177 atoms): 16 to 97 s each on one H100.", "force constants on the learned potential PET-MAD, from which DFT's optimiser starts, 30 runs (175 to 177 atoms): 44 to 136 s each on 8 vCPUs (AMD EPYC, AMD EPYC 9755, Intel Xeon).", "PBEsol single point, with a search for lower electronic states, in the DFT code, 10 runs (175 to 177 atoms): 27 to 40 s each on one H100.", "RPBE single point, with a search for lower electronic states, in the DFT code, 10 runs (175 to 177 atoms): 27 to 37 s each on one H100.", "r²SCAN single point, with a search for lower electronic states, in the DFT code, 8 runs (107 to 176 atoms): 41 to 62 s each on one H200.", "PBEsol single point, with a search for lower electronic states, in the DFT code (176 atoms): 26 s on one H200.", "RPBE single point, with a search for lower electronic states, in the DFT code (176 atoms): 26 s on one H200.", "r²SCAN relaxations of forms, paths and saddles in the DFT code, 5 runs (107 to 108 atoms): 296 to 993 s each on 8 vCPUs (AMD EPYC).", "PBEsol single point, with a search for lower electronic states, in the DFT code, 5 runs (107 to 108 atoms): 193 to 573 s each on 8 vCPUs (AMD EPYC, Intel Xeon).", "RPBE single point, with a search for lower electronic states, in the DFT code, 5 runs (107 to 108 atoms): 237 to 641 s each on 8 vCPUs (AMD EPYC, Intel Xeon)."]}